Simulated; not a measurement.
{"step": "Ir(C2H5)(CO)3* + H* → Ir(CO)3* + C2H6*", "face": "IrAl(110)", "method": "r²SCAN+rVV10 single points in two plane-wave PAW programs, our DFT code and VASP 6.6.1 (at 600 eV, mostly on its GW or hard potentials, with real-space projectors and from a rough start in RPBE), on a saddle and the minima on its two sides, as rev-vdW-DF2 made them from a learned potential's path. They share the slab of 64 atoms, the k-mesh and the smearing. Both values are without spin, so that they can be compared. rev-vdW-DF2 found no moment at the saddle, though r²SCAN may have a lower, magnetic state. The minima needn't be the lowest states of the reactants and products, and a star marks what is adsorbed. This tests the programs, and says nothing of the functional's own error.", "bonded": {"before": "Ir to 2 Al and 2 Ir; C to 1 Ir (×2); H to 1 Al", "top": "Ir to 2 Al and 2 Ir; C to 1 Ir (×2)", "after": "Ir to 2 Al and 2 Ir; C to 1 Ir (×2)"}, "top_above_the_minimum_before_it_eV": {"our DFT code": 0.438, "VASP": 0.435, "difference": "0.003 eV, 0.7% of their mean size"}, "top_above_the_minimum_after_it_eV": {"our DFT code": 1.053, "VASP": 1.05, "difference": "0.003 eV, 0.3% of their mean size"}, "run_times": ["r²SCAN+rVV10 single point on a slab in our DFT code, with a search for lower electronic states, 3 runs (79 atoms): 128 to 211 s each on 16 vCPUs (AMD EPYC, Intel Xeon)."]}